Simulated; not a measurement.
{"formula": "AgV2Te4", "space_group": "I4_1/amd", "property": "magnetic ground state among collinear orders", "method": {"name": "r²SCAN+rVV10", "program": "dft", "known_error": "On metals of V to Ni other than oxides and halides in our tests, it told rightly whether a magnet has a net moment or is an antiferromagnet in 82 of 96, made strong magnets' net moments 14% too large on average, and gave moments to 13 of 22 that have no magnetic order. Its competing phases and elements may have used any of our builds. Put on one zero, their energies agreed within 0.13 meV per atom in nine of ten, but about one magnetic run in fifty ended in another state."}, "notes": ["The moments are spins alone, and a site's is that within a sphere whose radius is about 0.4 of its atom's shortest bond.", "The values with spin–orbit coupling rest on a further run, with no atom moved and the spins started along c. All the others leave it out.", "The polarisation is averaged over about 0.1 eV.", "Moments that are too large can reverse the polarisation's sign, as they do in iron.", "In our tests, without rVV10, r²SCAN made most magnetic metals' net moments too large, a few by over half. A weak moment can be several times too large, and even a large one may not be real."], "caution": "Some of these results are doubtful; see the notes after them.", "structure": {"origin_choice": 2, "cell": {"a": 7.884, "c": 12.079}, "sites": [["Ag", "4a", 0, 0.75, 0.125], ["V", "8d", 0, 0, 0.5], ["Te", "16h", 0, 0.0095, 0.2709]], "relaxed_in": "r²SCAN+rVV10", "starting_structure": "a guess, made by putting other elements into another crystal's structure, and relaxing or resizing it with learned potentials"}, "values": {"magnetic_order": "ferromagnetic", "kind_of_order_is_decided_in_this_method": true, "net_moment_μB_per_formula_unit": 3.63, "magnetisation_T": 0.23, "site_moments_μB": {"Ag": -0.04, "V": 1.97, "Te": -0.13}, "spin_polarisation_at_fermi_level_percent": 51, "with_spin_orbit": {"sizes_of_spin_moments_μB": {"V": 1.98}, "net_spin_moment_μB_per_formula_unit": 3.67}, "without_it_on_the_same_k_points": {"sizes_of_spin_moments_μB": {"V": 1.96}, "net_spin_moment_μB_per_formula_unit": 3.53}, "list_of_orders_from_another_structure_or_filling": [{"order": "parallel spins", "energy_meV_per_magnetic_atom": 0}, {"order": "spins opposed in half of the V–V pairs at 3.94 Å, 1/4 at 4.11 Å and half at 7.21 Å", "energy_meV_per_magnetic_atom": 54}, {"order": "spins opposed in none of the V–V pairs at 3.94 Å, half at 4.11 Å and all at 7.21 Å", "energy_meV_per_magnetic_atom": 56}, {"order": "spins opposed in all of the V–V pairs at 3.94 Å, half at 4.11 Å and all at 7.21 Å", "energy_meV_per_magnetic_atom": 67}]}, "ground_state": {"method": "r²SCAN+rVV10", "program": "dft", "energy_above_hull_meV_per_atom": 99}, "notes_on_the_results": {"notes": ["By their coarse meshes of k-points, the list's energies can be several meV off.", "The runs in the list of orders had another structure, spin state or filling of the orbitals than the ground state, so their energies don't measure the coupling of its spins.", "The crystal's relaxation began in space group Fd-3m with 14 atoms in the primitive cell, and didn't keep that symmetry.", "This is the lowest state found from 20 collinear starts. The list's distances and energies, per V, are from rougher runs with fewer k-points, on one structure close to the final one. With the two compared states relaxed and with the full k-points, the best other state (spins opposed in none of the pairs at 3.94 Å, half at 4.11 Å and all at 7.21 Å) lies 47 meV per V higher. The list leaves out further states, from +73 up.", "The starting structure's symmetry leaves electrons in a partly filled degenerate level, so strains that split it were tried too, and led to this state.", "Parallel spins gain 48 meV per V on leaving the crystal's symmetry, under which the electrons share a degenerate level's orbitals equally. That comes from filling some of those orbitals rather than others, together with the distortion, and mostly from the filling if the atoms hardly move."]}}